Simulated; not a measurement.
{"formula": "LaAgW2O8", "space_group": "C2/m", "property": "effective masses", "method": {"name": "r²SCAN without spin–orbit coupling or phonons, as the bare bands' conductivity masses, averaged over each edge's carriers at 300 K", "program": "The DFT code and BoltzTraP2 26.3.1", "known_error": "We have no test on bands as narrow as its holes', whose masses depend strongly on the functional, and whose real carriers often hop as small polarons, while in our tests the electrons' masses of 12 semiconductors were 8% off HSE06's."}, "notes": ["A carrier's mass is the harmonic mean over directions.", "The distance to the next band is the least at one k-point, among the states within 0.1 eV of the edge.", "Spin–orbit coupling on its heavy atoms can change the masses markedly.", "Values are capped at 50 mₑ. A heavier mass is only rough, and the interpolation's noise can make it far too light.", "Coordinates of k are in the reciprocal axes of the conventional cell.", "The remaining notes are on the crystal's structure and ground state.", "r²SCAN puts Cu's and Ag's filled d levels too high, so such a compound's gap is typically 0.8 to 1.5 eV too narrow, and can close."], "caution": "Some of these results are doubtful; see the notes after them.", "values": {"electron_mass_mₑ": 1.9, "electron_masses_by_direction_mₑ": {"at 5° from the normal to the bc plane": 1.0, "along b": 2.5, "at 5° from c": 4.5}, "electron_density_of_states_mass_mₑ": 3.3, "effective_density_of_conduction_states_at_300_K_per_cm3": 1.5e+20, "conduction_bottom_at": "near k = (0.2, 0, 0.24)", "distance_to_the_next_conduction_band_eV": 0.31, "hole_mass_mₑ": 4.2, "hole_masses_by_direction_mₑ": {"at 7° from the normal to the bc plane": 1.5, "at 7° from c": 30, "along b": "over 50"}, "hole_density_of_states_mass_mₑ": 8.1, "effective_density_of_valence_states_at_300_K_per_cm3": 5.8e+20, "valence_top_at": "Γ", "distance_to_the_next_valence_band_eV": 0.03}, "structure": {"cell": {"a": 10.297, "b": 11.145, "c": 7.402, "beta": 128.67}, "sites": [["Ag", "4i", 0.197, 0, 0.5143], ["La", "4g", 0, 0.1983, 0], ["W", "4h", 0, 0.3389, 0.5], ["W", "4i", 0.2892, 0, 0.0262], ["O", "4i", 0.0609, 0, 0.8595], ["O", "4i", 0.4817, 0, 0.6635], ["O", "8j", 0.0516, 0.2416, 0.3652], ["O", "8j", 0.1799, 0.3765, 0.095], ["O", "8j", 0.2204, 0.3799, 0.756]], "relaxed_in": "r²SCAN", "starting_structure": "a guess, made by putting other elements into another crystal's structure, and relaxing or resizing it with learned potentials"}, "ground_state": {"method": "r²SCAN", "program": "dft", "energy_above_hull_meV_per_atom": 0, "magnetic_order": "none"}, "notes_on_the_results": {"notes": ["Holes, whose edge lies at Γ: 1.49 mₑ at 7° from the normal to the bc plane, 29.5 at 7° from c and 69 along b, with a harmonic mean of 4.18. Their density-of-states mass, with all bands and valleys, is 8.10 mₑ. At the edge's own wavevector, the next band lies 0.28 eV lower. Among the states within 0.1 eV of the edge, that vertical distance falls to about 0.03 eV.", "HSE06 puts the conduction bottom at zone-boundary point k = (0, 0, 0.5), so the electrons' masses may differ from these."]}, "run_times": {"this_property": ["r²SCAN single point with band energies, 5 runs (24 atoms, 3×3×3 k-mesh): from 11 s (bands at 48 k-points) to 30 s (bands at 259 k-points) on 16 vCPUs (AMD EPYC), summing to 1.9 min.", "r²SCAN single point with band energies (24 atoms, 3×3×3 k-mesh, bands at 1 k-point): 11 s on 4 vCPUs (AMD EPYC).", "BoltzTraP2, band interpolation and Boltzmann transport (24 atoms, 8 bands, 552 irreducible k-points): 12 s on 4 vCPUs (AMD EPYC).", "Together these used 31 vCPU-minutes."]}}